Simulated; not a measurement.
{"material": "P6₃/mmc Zr(0001) on Fm-3m K₂O(111)", "family": "metals on semiconductors and insulators", "design": {"substrate": "K2O", "film": "Zr", "fit": 1}, "method": "One abrupt interface between two stoichiometric slabs in vacuum, at 0 K, with the film strained to the substrate. Indices are on the axes of each space group's standard setting. Each crystal was relaxed beforehand in r²SCAN+rVV10 in VASP. The learned potential PET-MAD ranked its faces and endings, and with D3 chose the arrangement, and but for magnetic metals and some other magnets set the film's thinning and inner displacements and each slab's far face, which DFT holds as they are. r²SCAN+rVV10 in our DFT code (PAW, 480 eV, dipole correction) relaxed up to 6 Å on each side of the interface, and the same atoms of each slab alone, for up to three pairs of endings. The values are those of the pair with the highest work of separation less the cost of its two cuts, which is the potential's less what the bare slabs gain in DFT. Band edges are those of the unstrained bulk crystals in HSE06, plus any spin–orbit shift from r²SCAN in VASP, lined up by the atoms' potentials in each slab's middle, and followed to the interface along any field there.", "check_against_measurements": {"summary": "The barriers were compared with published measurements on 249 pairs, whatever face was measured and with a pair's two barriers related by its measured gap, and were 0.45 eV off for electrons and 0.53 for holes (root mean square), with the largest misses on wide gaps. Their differences between two substrates under one metal beat predicting none, though for electrons only narrowly without the gaps of over 5 eV, but those between two metals on one substrate didn't: they were 0.44 eV off against 0.38, though 70% of those measured at 0.2 eV or more had the right sign. The works were compared with those of 62 pairs, mostly from liquid drops on ceramics or glass and then raised by 28% (the median by which the solid metals' calculated surface energies exceed their liquids' measured surface tensions), and were 0.76 J/m² too high on average, most of all on nitrides, SiC and diamond, and their differences were worse than predicting none (1.04 against 0.54 J/m²). The dipole is unchecked. Where two metals' barriers were calculated to differ by 0.65 eV or more, the measured difference was typically a third of that, so a ranking of metals is the calculation's, and may not hold in real contacts. The 25 electron barriers that were calculated at 0.6 eV or less, with 1.5 eV or more for holes, were 0.5 eV too low on average. About a fifth of the library was added after this comparison: most of its magnets, ordered alloys and semimetals, every crystal of over 24 atoms, and those with Pr, Nd or a noble gas. Eleven electron barriers with those metals, seven of them Cr's, were then 0.77 eV off, or 0.43 without Cr on BN, which was 2.2 eV too low. Three more were stopped unfinished.", "properties": {"electron barrier": {"bar": "missed, with an error in a change of substrate of 0.63 eV, against a bar of 0.40 and 1.31 for predicting no change", "least_change_taken_as_resolved": "0.65 eV"}, "hole barrier": {"bar": "missed, with an error in a change of substrate of 0.80 eV, against a bar of 0.40 and 1.71 for predicting no change", "least_change_taken_as_resolved": "0.8 eV"}}, "failed": {"a barrier's change between two metals on one substrate": "an error of 0.44 eV, against a bar of 0.40 and 0.38 for predicting no change", "work of separation": "an error in a change of 1.04 J/m², against a bar of 0.45 and 0.54 for predicting no change"}}, "known_limit": "Against measurements of liquid metals on crystals with a gap, this method's works of separation did worse than predicting no change. They are those of ideal, clean faces, and can be many times the measured ones, above all on diamond, SiC and nitrides. Our DFT code often warns that a k-mesh, which is shifted off Γ, lacks the crystal's symmetry. For 107 bulk crystals with that warning, the HSE06 gaps were within 0.1 eV of VASP's. Its effect on the slabs is untested.", "warnings": ["Nothing tests how far the two crystals would react in time, or whether this interface could be grown. Other faces, endings or oxygen contents can give very different values."], "caution": "Some of these results are doubtful; see the notes after them.", "substrate": {"formula": "K2O", "space_group": "Fm-3m", "lattice_lengths_A": [6.331, 6.331, 6.331], "face": "(111)", "cells_in_the_ending": 1, "outer_planes_before_relaxing": "K, O at 0.9 Å, K at 1.8 Å", "on_the_relaxed_bare_face": "each element's outermost atom lies at a depth of 0.0 Å for K and 1.0 Å for O", "hse06_gap_eV": 3.22, "r2scan_rvv10_gap_without_spin_orbit_coupling_eV": 2.21, "spin_orbit_coupling_included": false, "bare_ionisation_energy_eV": 2.76, "bare_electron_affinity_eV": -0.46}, "film": {"formula": "Zr", "space_group": "P6_3/mmc", "lattice_lengths_A": [3.236, 3.236, 5.14], "face": "(0001)", "cells_in_the_ending": 1, "outer_planes_before_relaxing": "Zr, Zr at 2.6 Å", "note": "The lattice lengths are the unstrained crystal's, and the bare levels the strained film's.", "bare_work_function_eV": 4.36}, "fit": "13 cells of Zr(0001) on 7 of K₂O(111), with [2-750] along [2-31], in 121.5 Å² and 170 atoms; the film is strained by +1.5% and +1.5% in the plane and −0.9% along its normal", "values": {"electron_barrier_eV": 2.55, "hole_barrier_eV": 0.67, "work_of_separation_J_per_m2": 0.38, "shortest_distance_across_A": 3.74, "interface_dipole_eV": 2.27}, "standard_errors": {}, "definitions": {"electron_barrier_eV": "The substrate's conduction edge less the Fermi level.", "hole_barrier_eV": "The Fermi level less the substrate's valence edge.", "work_of_separation_J_per_m2": "The energy to part the interface into two relaxed slabs, with the film still strained.", "shortest_distance_across_A": "The shortest distance between an atom of the substrate and one of the film.", "interface_dipole_eV": "How far joining raises the film's levels against the substrate's, from where a common vacuum level puts them."}, "search": ["the learned potential PET-MAD, with D3's dispersion, relaxed 32 placings, and has a work of separation of 0.68 J/m² for this one", "K₂O ends, before relaxing and in one cell of its face, in K, O at 0.9 Å, K at 1.8 Å", "Zr ends, before relaxing and in one cell of its face, in Zr, Zr at 2.6 Å"], "other_endings": [], "bonding": "shortest distance across 3.74 Å (Zr–K, the film's atom first); contacts within 1.17 times their covalent radii and 0.7 Å of both atoms' shortest: Zr–K 13.2 per nm² at 3.74–4.38 Å", "structure": {"cell_A": [[-2.239, 11.632, 0.0], [-8.954, -7.754, 0.0], [0.0, 0.0, 44.8]], "symbols": "K O K K O K K O K K O K K O K K O K K O K K O K K O K K O K K O K K O K K O K K O K K O K K O K K O K K O K K O K K O K K O K K O K K O K K O K K O K K O K K O K K O K K O K K O K K O K K O K K O K K O K K O K Zr Zr Zr Zr Zr Zr Zr Zr Zr Zr Zr Zr Zr Zr Zr Zr Zr Zr Zr Zr Zr Zr Zr Zr Zr Zr Zr Zr Zr Zr Zr Zr Zr Zr Zr Zr Zr Zr Zr Zr Zr Zr Zr Zr Zr Zr Zr Zr Zr Zr Zr Zr Zr Zr Zr Zr Zr Zr Zr Zr Zr Zr Zr Zr Zr", "substrate_atoms": 105, "positions_from_the_learned_potential_A": [[-4.48, -2.59, 7.3], [-6.72, -1.3, 8.34], [-6.71, -3.88, 9.25], [-6.72, -1.3, 11.08], [-6.71, -3.88, 11.99], [-4.48, -2.58, 12.89], [-6.72, -3.88, 14.71], [-4.48, -2.58, 15.63], [-6.72, -1.29, 16.54], [-4.48, -2.58, 18.37], [-6.71, -1.29, 19.22], [-6.71, -3.88, 20.18], [-6.7, -1.28, 22.03], [-6.7, -3.87, 22.82], [-4.48, -2.59, 23.92], [-6.71, 1.28, 7.3], [-8.95, 2.58, 8.34], [-8.95, -0.0, 9.25], [-8.96, 2.58, 11.08], [-8.95, -0.0, 11.99], [-6.72, 1.29, 12.89], [-8.95, -0.0, 14.71], [-6.72, 1.29, 15.63], [-8.95, 2.58, 16.54], [-6.72, 1.29, 18.37], [-8.95, 2.59, 19.23], [-8.95, 0.01, 20.18], [-8.94, 2.59, 22.06], [-8.94, 0.01, 22.82], [-6.69, 1.27, 23.93], [-2.24, 1.28, 7.3], [-4.48, 2.58, 8.34], [-4.47, -0.0, 9.25], [-4.48, 2.58, 11.08], [-4.47, -0.0, 11.99], [-2.24, 1.29, 12.89], [-4.48, -0.0, 14.71], [-2.24, 1.29, 15.63], [-4.48, 2.58, 16.54], [-2.24, 1.29, 18.37], [-4.48, 2.59, 19.23], [-4.47, 0.01, 20.19], [-4.46, 2.6, 22.09], [-4.46, 0.0, 22.83], [-2.21, 1.29, 23.93], [-4.48, 5.16, 7.3], [-6.72, 6.46, 8.34], [-6.71, 3.87, 9.25], [-6.72, 6.46, 11.08], [-6.71, 3.87, 11.99], [-4.48, 5.17, 12.89], [-6.72, 3.88, 14.71], [-4.48, 5.17, 15.63], [-6.72, 6.46, 16.54], [-4.48, 5.17, 18.37], [-6.71, 6.46, 19.23], [-6.7, 3.88, 20.19], [-6.69, 6.46, 22.06], [-6.7, 3.89, 22.84], [-4.46, 5.19, 24.0], [-8.95, 5.16, 7.3], [-8.95, -5.18, 8.34], [-11.19, 3.87, 9.25], [-8.96, -5.17, 11.08], [-11.19, 3.87, 11.99], [-8.95, 5.17, 12.89], [-0.0, 0.0, 14.71], [-8.95, 5.17, 15.63], [-8.95, -5.17, 16.54], [-8.95, 5.17, 18.37], [-8.96, -5.17, 19.23], [-0.0, 0.0, 20.19], [-8.95, -5.15, 22.05], [-8.95, -7.75, 22.83], [-8.95, 5.18, 23.93], [-8.95, -2.59, 7.3], [-2.24, 6.46, 8.34], [-2.24, 3.87, 9.25], [-2.24, 6.46, 11.08], [-2.24, 3.87, 11.99], [-8.95, -2.58, 12.89], [-2.24, 3.88, 14.71], [-8.95, -2.58, 15.63], [-2.24, 6.46, 16.54], [-8.95, -2.58, 18.37], [-2.24, 6.46, 19.23], [-2.24, 3.88, 20.18], [-2.24, 6.45, 22.06], [-2.23, 3.89, 22.83], [-8.93, -2.56, 23.93], [-2.24, 9.04, 7.3], [-2.24, -1.3, 8.34], [-4.47, 7.75, 9.25], [-2.24, -1.3, 11.08], [-4.47, 7.75, 11.99], [-2.24, 9.05, 12.89], [-4.48, 7.75, 14.71], [-2.24, 9.05, 15.63], [-2.24, -1.29, 16.54], [-2.24, 9.05, 18.37], [-2.24, -1.29, 19.23], [-4.47, 7.75, 20.18], [-2.24, -1.3, 22.06], [-4.47, 7.75, 22.83], [-2.22, 9.05, 23.92], [-4.4, 5.13, 37.5], [-2.67, 5.92, 35.1], [-4.39, 5.12, 32.5], [-2.65, 5.91, 29.95], [-4.4, 5.12, 27.58], [-6.29, 2.44, 37.5], [-4.56, 3.23, 35.1], [-6.28, 2.44, 32.5], [-4.58, 3.22, 29.95], [-6.32, 2.47, 27.49], [-3.02, 2.14, 37.5], [-1.29, 2.93, 35.1], [-3.01, 2.14, 32.5], [-1.31, 2.93, 29.92], [-3.06, 2.14, 27.5], [-8.19, -0.24, 37.5], [-6.45, 0.55, 35.1], [-8.18, -0.24, 32.5], [-6.46, 0.55, 29.91], [-8.2, -0.24, 27.44], [-4.92, -0.54, 37.5], [-3.18, 0.25, 35.1], [-4.9, -0.54, 32.5], [-3.2, 0.23, 29.91], [-4.92, -0.53, 27.43], [-1.64, -0.84, 37.5], [-11.1, 3.83, 35.1], [-1.63, -0.84, 32.5], [-11.11, 3.83, 29.9], [-1.66, -0.85, 27.45], [-1.13, 4.83, 37.5], [-8.35, -2.14, 35.1], [-1.12, 4.83, 32.5], [-8.35, -2.13, 29.91], [-1.14, 4.8, 27.49], [-6.81, -3.23, 37.5], [-5.08, -2.43, 35.1], [-6.8, -3.23, 32.5], [-5.09, -2.43, 29.9], [-6.81, -3.23, 27.43], [-5.78, 8.11, 37.5], [-4.04, 8.9, 35.1], [-5.77, 8.11, 32.5], [-4.03, 8.89, 29.92], [-5.74, 8.11, 27.48], [-2.5, 7.81, 37.5], [-9.73, 0.85, 35.1], [-2.49, 7.81, 32.5], [-9.71, 0.86, 29.92], [-2.48, 7.79, 27.5], [-8.7, -5.91, 37.5], [-6.97, -5.12, 35.1], [-8.69, -5.91, 32.5], [-6.99, -5.1, 29.92], [-8.72, -5.9, 27.46], [-7.67, 5.42, 37.5], [-5.94, 6.22, 35.1], [-7.66, 5.42, 32.5], [-5.95, 6.24, 29.95], [-7.66, 5.47, 27.49], [-9.56, 2.74, 37.5], [-7.83, 3.53, 35.1], [-9.55, 2.74, 32.5], [-7.84, 3.55, 29.92], [-9.56, 2.74, 27.45]], "relaxed_positions_A": [[-4.48, -2.59, 7.3], [-6.72, -1.3, 8.34], [-6.71, -3.88, 9.25], [-6.72, -1.3, 11.08], [-6.71, -3.88, 11.99], [-4.48, -2.58, 12.89], [-6.72, -3.88, 14.71], [-4.48, -2.58, 15.63], [-6.72, -1.29, 16.54], [-4.48, -2.58, 18.37], [-6.71, -1.29, 19.24], [-6.71, -3.88, 20.16], [-6.71, -1.29, 22.01], [-6.71, -3.87, 22.79], [-4.49, -2.58, 23.92], [-6.71, 1.28, 7.3], [-8.95, 2.58, 8.34], [-8.95, -0.0, 9.25], [-8.96, 2.58, 11.08], [-8.95, -0.0, 11.99], [-6.72, 1.29, 12.89], [-8.95, 0.0, 14.71], [-6.72, 1.29, 15.63], [-8.95, 2.58, 16.54], [-6.72, 1.29, 18.37], [-8.95, 2.59, 19.24], [-8.96, 0.0, 20.16], [-8.95, 2.59, 22.02], [-8.94, 0.0, 22.79], [-6.71, 1.28, 23.92], [-2.24, 1.28, 7.3], [-4.48, 2.58, 8.34], [-4.47, -0.0, 9.25], [-4.48, 2.58, 11.08], [-4.47, -0.0, 11.99], [-2.24, 1.29, 12.89], [-4.48, 0.0, 14.71], [-2.24, 1.29, 15.63], [-4.48, 2.58, 16.54], [-2.24, 1.29, 18.37], [-4.48, 2.59, 19.24], [-4.47, 0.0, 20.16], [-4.47, 2.59, 22.04], [-4.48, -0.0, 22.79], [-2.22, 1.29, 23.92], [-4.48, 5.16, 7.3], [-6.72, 6.46, 8.34], [-6.71, 3.87, 9.25], [-6.72, 6.46, 11.08], [-6.71, 3.87, 11.99], [-4.48, 5.17, 12.89], [-6.72, 3.88, 14.71], [-4.48, 5.17, 15.63], [-6.72, 6.46, 16.54], [-4.48, 5.17, 18.37], [-6.71, 6.46, 19.24], [-6.71, 3.88, 20.16], [-6.71, 6.46, 22.02], [-6.71, 3.88, 22.79], [-4.48, 5.18, 23.94], [-8.95, 5.16, 7.3], [-8.95, -5.18, 8.34], [-11.19, 3.87, 9.25], [-8.96, -5.17, 11.08], [-11.19, 3.87, 11.99], [-8.95, 5.17, 12.89], [0.0, 0.0, 14.71], [-8.95, 5.17, 15.63], [-8.95, -5.17, 16.54], [-8.95, 5.17, 18.37], [-8.95, -5.17, 19.24], [-0.0, 0.0, 20.16], [-8.95, -5.16, 22.02], [-8.95, -7.75, 22.79], [-8.96, 5.17, 23.92], [-8.95, -2.59, 7.3], [-2.24, 6.46, 8.34], [-2.24, 3.87, 9.25], [-2.24, 6.46, 11.08], [-2.24, 3.87, 11.99], [-8.95, -2.58, 12.89], [-2.24, 3.88, 14.71], [-8.95, -2.58, 15.63], [-2.24, 6.46, 16.54], [-8.95, -2.58, 18.37], [-2.24, 6.46, 19.24], [-2.24, 3.88, 20.16], [-2.24, 6.46, 22.03], [-2.23, 3.88, 22.78], [-8.94, -2.57, 23.92], [-2.24, 9.04, 7.3], [-2.24, -1.3, 8.34], [-4.47, 7.75, 9.25], [-2.24, -1.3, 11.08], [-4.47, 7.75, 11.99], [-2.24, 9.05, 12.89], [-4.48, 7.75, 14.71], [-2.24, 9.05, 15.63], [-2.24, -1.29, 16.54], [-2.24, 9.05, 18.37], [-2.24, -1.29, 19.24], [-4.48, 7.75, 20.16], [-2.24, -1.29, 22.03], [-4.48, 7.76, 22.79], [-2.23, 9.05, 23.92], [-4.4, 5.1, 37.58], [-2.66, 5.9, 35.17], [-4.38, 5.1, 32.58], [-2.65, 5.92, 30.02], [-4.4, 5.13, 27.68], [-6.29, 2.42, 37.58], [-4.56, 3.21, 35.17], [-6.28, 2.42, 32.58], [-4.58, 3.22, 30.02], [-6.3, 2.46, 27.62], [-3.02, 2.12, 37.58], [-1.28, 2.91, 35.17], [-3.01, 2.12, 32.58], [-1.3, 2.93, 30.0], [-3.05, 2.15, 27.63], [-8.18, -0.26, 37.58], [-6.45, 0.53, 35.17], [-8.17, -0.26, 32.58], [-6.46, 0.54, 29.97], [-8.2, -0.26, 27.56], [-4.91, -0.56, 37.58], [-3.18, 0.23, 35.17], [-4.9, -0.56, 32.58], [-3.2, 0.23, 29.98], [-4.92, -0.53, 27.55], [-1.64, -0.86, 37.58], [-11.1, 3.81, 35.17], [-1.63, -0.86, 32.58], [-11.11, 3.83, 29.99], [-1.64, -0.84, 27.59], [-1.12, 4.81, 37.58], [-8.34, -2.16, 35.17], [-1.11, 4.81, 32.58], [-8.34, -2.13, 29.97], [-1.14, 4.8, 27.61], [-6.81, -3.25, 37.58], [-5.07, -2.46, 35.17], [-6.8, -3.25, 32.58], [-5.09, -2.42, 29.97], [-6.8, -3.23, 27.55], [-5.77, 8.09, 37.58], [-4.04, 8.88, 35.17], [-5.76, 8.09, 32.58], [-4.03, 8.9, 29.99], [-5.74, 8.11, 27.6], [-2.5, 7.79, 37.58], [-9.72, 0.83, 35.17], [-2.49, 7.79, 32.58], [-9.7, 0.85, 29.98], [-2.49, 7.78, 27.62], [-8.7, -5.93, 37.58], [-6.97, -5.14, 35.17], [-8.69, -5.93, 32.58], [-6.99, -5.09, 29.98], [-8.71, -5.91, 27.6], [-7.67, 5.4, 37.58], [-5.93, 6.19, 35.17], [-7.66, 5.4, 32.58], [-5.95, 6.24, 30.02], [-7.65, 5.45, 27.62], [-9.56, 2.72, 37.58], [-7.83, 3.51, 35.17], [-9.55, 2.72, 32.58], [-7.85, 3.55, 30.0], [-9.56, 2.74, 27.6]], "largest_force_eV_per_A": 0.024}, "notes_on_the_results": {"warnings": ["Alone, the slab of K₂O has states deep in its gap, as a face that isn't fully reconstructed does. Its bare levels, the dipole and the work may therefore be far from a real surface's, and so may the line-up where the crystals hardly bond."]}, "run_times": ["structure search with the learned potential PET-MAD and D3 (170 atoms): 261 s on 16 vCPUs (AMD EPYC).", "r²SCAN+rVV10 potentials and edges of a bulk crystal in our DFT code (3 atoms): 8 s on 16 vCPUs (AMD EPYC).", "HSE06 band edges of a bulk crystal in our DFT code (3 atoms): 5 s on 16 vCPUs (AMD EPYC).", "r²SCAN+rVV10 relaxation of a slab in our DFT code, 2 runs (105 to 170 atoms): 76 to 1,369 s each on 16 vCPUs (AMD EPYC, Intel Xeon).", "r²SCAN+rVV10 single point of a slab in our DFT code (170 atoms): 771 s on 60 vCPUs (Intel Xeon).", "r²SCAN+rVV10 single point of a slab in our DFT code (105 atoms): 113 s on 16 vCPUs (Intel Xeon).", "r²SCAN+rVV10 relaxation of a slab in our DFT code (65 atoms): 442 s on 16 vCPUs (Intel Xeon).", "r²SCAN+rVV10 single point of a slab in our DFT code (65 atoms): 572 s on 16 vCPUs (Intel Xeon)."]}